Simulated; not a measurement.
{"series": "Clusters of 5 atoms on TiN(111), with a full layer of F in the places of the next N", "what_changes": "the metal", "about": "These values are gathered from the members' own records, and the series may have further members that aren't given here. A pair of members is compared in the methods that have both. The methods disagree on it if two put it in opposite orders, each by more than any stated margin, and it's otherwise too close to tell if one is within that margin. Signs are counted likewise. A percentage is null where the mean size is within the margin. Agreement between methods doesn't show that they're right.", "quantities": [{"quantity": "heaped less flat, for the whole cluster (positive if flat is lower), in eV", "methods_and_checks": ["Slab DFT in our DFT code, on the lowest flat and heaped clusters that a search with learned potentials and DFT found. Each semilocal method relaxed those, and any hybrid's or VASP's values are single points. A positive binding is a gain. One that breaks or much stretches a bond of the slab counts as reacted, and is used only where no other was found, or where most clusters react. A cluster is heaped if an atom sits on top of others, or stands over 1.2 Å above one and clearly further from the slab, so an upright one counts. Any other is called flat, and can be tilted, puckered or even three-dimensional. Either may be a saddle. This method missed our own marks against measurements. In r²SCAN+rVV10, dimers' binding on metals had a median error of 47% (0.09 eV; always guessing the measured median gives 34%), too strong in 6 of 14, with the right sign in 10 of 11 changes over 0.1 eV. Lone atoms' binding, nearly all on metals, had a median error of 26% (0.53 eV; always guessing the measured median gives 15%), too strong in 21 of 26, with the right sign in 48 of 62 changes over 0.1 eV. Whether the flat cluster of six is the lower gave the observed wetting in 50 of 59 pairs, and wrongly said 'wets' in 9 and 'does not wet' in 0, while guessing that metals alone are wetted gets 50. No nitride, silica or passivated face was among these. The search can miss a form's lowest cluster, and the slab, its mesh or a sheet's cell can be too small. A search of twice the effort from another seed, on 25 random pairs whose surface mostly stays intact, ended over 0.1 eV lower for 8 of 129 structures and as much higher for 1 (by at most 1.2 eV, or 11% of that one's binding against free atoms). It found 6 forms that the first hadn't, and missed 3. With a denser mesh (and a metal one layer thicker) or a wider sheet, the binding per atom of 12 clusters of four against free atoms moved by at most 0.09 eV (2%). Heaped less flat moved by at most 0.11 eV (10% of its mean size), but for one case whose new search missed the lowest heap, by 2.0 eV."], "members": [{"member": "Ag", "note": "Its own record lists doubts.", "r²SCAN+rVV10": 0.1, "RPBE": 0.02, "PBEsol": -0.03}, {"member": "Au", "note": "Its own record lists doubts.", "r²SCAN+rVV10": 0.41, "PBEsol": 0.05}, {"member": "Co", "note": "A reacted structure lies 2.1 eV lower in r²SCAN+rVV10. Its own record lists doubts.", "r²SCAN+rVV10": -0.48}, {"member": "Cu", "note": "Its flat form's atoms differ in height by 1.0 Å, so that form isn't a level layer. Its own record lists doubts.", "r²SCAN+rVV10": -0.23, "RPBE": 0.29}, {"member": "Fe", "note": "A reacted structure lies 1.9 eV lower in r²SCAN+rVV10. Its own record lists doubts.", "r²SCAN+rVV10": -1.02, "RPBE": -1.17}, {"member": "Mn", "note": "A reacted structure lies 0.7 eV lower in r²SCAN+rVV10. Its own record lists doubts.", "r²SCAN+rVV10": -0.85, "PBEsol": -1.32}, {"member": "Ni", "note": "Its flat form's atoms differ in height by 1.0 Å, so that form isn't a level layer. A reacted structure lies 1.8 eV lower in r²SCAN+rVV10. Its own record lists doubts.", "r²SCAN+rVV10": -0.69}, {"member": "Sb", "note": "Its own record lists doubts.", "r²SCAN+rVV10": -0.82, "RPBE": -0.94, "PBEsol": -0.98}, {"member": "W", "note": "A reacted structure lies 6.7 eV lower in r²SCAN+rVV10. Its own record lists doubts.", "r²SCAN+rVV10": -3.56, "PBEsol": -3.91}, {"member": "Zn", "note": "Its own record lists doubts.", "r²SCAN+rVV10": -0.48, "RPBE": -0.3, "PBEsol": -0.62}], "agreement": {"margin": 0.05, "all methods": {"on_each_member's_sign": {"agree": 5, "disagree": 1, "too_close_to_tell": 2}, "on_each_pair's_order": {"agree": 20, "disagree": 1, "too_close_to_tell": 1}}, "PBEsol against r²SCAN+rVV10": {"on_each_member's_sign": {"agree": 4, "disagree": 0, "too_close_to_tell": 2}, "on_each_pair's_order": {"agree": 14, "disagree": 0, "too_close_to_tell": 1}, "mean_difference": -0.268, "mean_absolute_difference_as_percent_of_the_mean_size": 25.9, "mean_absolute_difference_in_changes_between_members_as_percent_of_their_mean_size": 11.1}, "RPBE against r²SCAN+rVV10": {"on_each_member's_sign": {"agree": 3, "disagree": 1, "too_close_to_tell": 1}, "on_each_pair's_order": {"agree": 9, "disagree": 1}, "mean_difference": 0.07, "mean_absolute_difference_as_percent_of_the_mean_size": 39.6, "mean_absolute_difference_in_changes_between_members_as_percent_of_their_mean_size": 58.0}}}, {"quantity": "binding per atom, against lone adatoms, in eV", "methods_and_checks": ["Slab DFT in our DFT code, on the lowest flat and heaped clusters that a search with learned potentials and DFT found. Each semilocal method relaxed those, and any hybrid's or VASP's values are single points. A positive binding is a gain. One that breaks or much stretches a bond of the slab counts as reacted, and is used only where no other was found, or where most clusters react. A cluster is heaped if an atom sits on top of others, or stands over 1.2 Å above one and clearly further from the slab, so an upright one counts. Any other is called flat, and can be tilted, puckered or even three-dimensional. Either may be a saddle. This method missed our own marks against measurements. In r²SCAN+rVV10, dimers' binding on metals had a median error of 47% (0.09 eV; always guessing the measured median gives 34%), too strong in 6 of 14, with the right sign in 10 of 11 changes over 0.1 eV. Lone atoms' binding, nearly all on metals, had a median error of 26% (0.53 eV; always guessing the measured median gives 15%), too strong in 21 of 26, with the right sign in 48 of 62 changes over 0.1 eV. Whether the flat cluster of six is the lower gave the observed wetting in 50 of 59 pairs, and wrongly said 'wets' in 9 and 'does not wet' in 0, while guessing that metals alone are wetted gets 50. No nitride, silica or passivated face was among these. The search can miss a form's lowest cluster, and the slab, its mesh or a sheet's cell can be too small. A search of twice the effort from another seed, on 25 random pairs whose surface mostly stays intact, ended over 0.1 eV lower for 8 of 129 structures and as much higher for 1 (by at most 1.2 eV, or 11% of that one's binding against free atoms). It found 6 forms that the first hadn't, and missed 3. With a denser mesh (and a metal one layer thicker) or a wider sheet, the binding per atom of 12 clusters of four against free atoms moved by at most 0.09 eV (2%). Heaped less flat moved by at most 0.11 eV (10% of its mean size), but for one case whose new search missed the lowest heap, by 2.0 eV."], "members": [{"member": "Ag", "note": "Its own record lists doubts.", "r²SCAN+rVV10": 1.35, "RPBE": 1.06, "PBEsol": 1.45}, {"member": "Al", "note": "A reacted structure lies 4.8 eV lower in r²SCAN+rVV10. Its own record lists doubts.", "r²SCAN+rVV10": 0.9, "RPBE": 0.68, "PBEsol": 0.79}, {"member": "Au", "note": "Its own record lists doubts.", "r²SCAN+rVV10": 1.57, "RPBE": 1.4, "PBEsol": 1.67}, {"member": "Co", "note": "A reacted structure lies 2.1 eV lower in r²SCAN+rVV10. Its own record lists doubts.", "r²SCAN+rVV10": 1.33, "RPBE": 1.36}, {"member": "Cu", "note": "Its flat form's atoms differ in height by 1.0 Å, so that form isn't a level layer. Its own record lists doubts.", "r²SCAN+rVV10": 1.84, "RPBE": 1.52, "PBEsol": 1.85}, {"member": "Fe", "note": "A reacted structure lies 1.9 eV lower in r²SCAN+rVV10. Its own record lists doubts.", "r²SCAN+rVV10": 1.68, "RPBE": 1.82}, {"member": "Mn", "note": "A reacted structure lies 0.7 eV lower in r²SCAN+rVV10. Its own record lists doubts.", "r²SCAN+rVV10": 1.32, "PBEsol": 1.7}, {"member": "Mo", "note": "A reacted structure lies 3.3 eV lower in r²SCAN+rVV10. Its own record lists doubts.", "r²SCAN+rVV10": 2.36, "RPBE": 2.73}, {"member": "Ni", "note": "Its flat form's atoms differ in height by 1.0 Å, so that form isn't a level layer. A reacted structure lies 1.8 eV lower in r²SCAN+rVV10. Its own record lists doubts.", "r²SCAN+rVV10": 1.17, "RPBE": 1.25}, {"member": "Pd", "note": "A reacted structure lies 0.6 eV lower in r²SCAN+rVV10. Its own record lists doubts.", "r²SCAN+rVV10": 1.11, "PBEsol": 1.13}, {"member": "Sb", "note": "Its own record lists doubts.", "r²SCAN+rVV10": 2.08, "RPBE": 1.96, "PBEsol": 2.46}, {"member": "W", "note": "A reacted structure lies 6.7 eV lower in r²SCAN+rVV10. Its own record lists doubts.", "r²SCAN+rVV10": 3.98, "RPBE": 4.08, "PBEsol": 5.0}, {"member": "Zn", "note": "Its own record lists doubts.", "r²SCAN+rVV10": 0.34, "RPBE": 0.09, "PBEsol": 0.37}], "agreement": {"margin": 0.04, "RPBE against r²SCAN+rVV10": {"on_each_member's_sign": {"agree": 11, "disagree": 0}, "on_each_pair's_order": {"agree": 51, "disagree": 2, "too_close_to_tell": 2}, "mean_difference": -0.0591, "mean_absolute_difference_as_percent_of_the_mean_size": 11.2, "mean_absolute_difference_in_changes_between_members_as_percent_of_their_mean_size": 25.0}, "PBEsol against r²SCAN+rVV10": {"on_each_member's_sign": {"agree": 9, "disagree": 0}, "on_each_pair's_order": {"agree": 34, "disagree": 0, "too_close_to_tell": 2}, "mean_difference": 0.214, "mean_absolute_difference_as_percent_of_the_mean_size": 14.8, "mean_absolute_difference_in_changes_between_members_as_percent_of_their_mean_size": 32.4}}}, {"quantity": "energy per atom over the bulk metal, in eV", "methods_and_checks": ["Slab DFT in our DFT code, on the lowest flat and heaped clusters that a search with learned potentials and DFT found. Each semilocal method relaxed those, and any hybrid's or VASP's values are single points. A positive binding is a gain. One that breaks or much stretches a bond of the slab counts as reacted, and is used only where no other was found, or where most clusters react. A cluster is heaped if an atom sits on top of others, or stands over 1.2 Å above one and clearly further from the slab, so an upright one counts. Any other is called flat, and can be tilted, puckered or even three-dimensional. Either may be a saddle. This method missed our own marks against measurements. In r²SCAN+rVV10, dimers' binding on metals had a median error of 47% (0.09 eV; always guessing the measured median gives 34%), too strong in 6 of 14, with the right sign in 10 of 11 changes over 0.1 eV. Lone atoms' binding, nearly all on metals, had a median error of 26% (0.53 eV; always guessing the measured median gives 15%), too strong in 21 of 26, with the right sign in 48 of 62 changes over 0.1 eV. Whether the flat cluster of six is the lower gave the observed wetting in 50 of 59 pairs, and wrongly said 'wets' in 9 and 'does not wet' in 0, while guessing that metals alone are wetted gets 50. No nitride, silica or passivated face was among these. The search can miss a form's lowest cluster, and the slab, its mesh or a sheet's cell can be too small. A search of twice the effort from another seed, on 25 random pairs whose surface mostly stays intact, ended over 0.1 eV lower for 8 of 129 structures and as much higher for 1 (by at most 1.2 eV, or 11% of that one's binding against free atoms). It found 6 forms that the first hadn't, and missed 3. With a denser mesh (and a metal one layer thicker) or a wider sheet, the binding per atom of 12 clusters of four against free atoms moved by at most 0.09 eV (2%). Heaped less flat moved by at most 0.11 eV (10% of its mean size), but for one case whose new search missed the lowest heap, by 2.0 eV."], "members": [{"member": "Ag", "note": "Its own record lists doubts.", "r²SCAN+rVV10": 1.61, "RPBE": 0.94, "PBEsol": 1.6}, {"member": "Al", "note": "A reacted structure lies 4.8 eV lower in r²SCAN+rVV10. Its own record lists doubts.", "r²SCAN+rVV10": 1.76, "RPBE": 1.48, "PBEsol": 1.77}, {"member": "Au", "note": "Its own record lists doubts.", "r²SCAN+rVV10": 1.74, "RPBE": 1.0, "PBEsol": 1.73}, {"member": "Co", "note": "A reacted structure lies 2.1 eV lower in r²SCAN+rVV10. Its own record lists doubts.", "r²SCAN+rVV10": 2.62, "RPBE": 2.23}, {"member": "Cu", "note": "Its flat form's atoms differ in height by 1.0 Å, so that form isn't a level layer. Its own record lists doubts.", "r²SCAN+rVV10": 2.08, "RPBE": 1.51, "PBEsol": 2.07}, {"member": "Fe", "note": "A reacted structure lies 1.9 eV lower in r²SCAN+rVV10. Its own record lists doubts.", "r²SCAN+rVV10": 2.56, "RPBE": 2.14}, {"member": "Mo", "note": "A reacted structure lies 3.3 eV lower in r²SCAN+rVV10. Its own record lists doubts.", "r²SCAN+rVV10": 3.42, "RPBE": 2.91}, {"member": "Ni", "note": "Its flat form's atoms differ in height by 1.0 Å, so that form isn't a level layer. A reacted structure lies 1.8 eV lower in r²SCAN+rVV10. Its own record lists doubts.", "r²SCAN+rVV10": 2.45, "RPBE": 2.06}, {"member": "Pd", "note": "A reacted structure lies 0.6 eV lower in r²SCAN+rVV10. Its own record lists doubts.", "r²SCAN+rVV10": 2.22, "RPBE": 1.58, "PBEsol": 2.32}, {"member": "W", "note": "A reacted structure lies 6.7 eV lower in r²SCAN+rVV10. Its own record lists doubts.", "r²SCAN+rVV10": 4.14, "RPBE": 3.54, "PBEsol": 4.07}, {"member": "Zn", "note": "Its own record lists doubts.", "r²SCAN+rVV10": 1.23, "RPBE": 0.62, "PBEsol": 1.19}], "agreement": {"margin": 0.04, "RPBE against r²SCAN+rVV10": {"on_each_member's_sign": {"agree": 11, "disagree": 0}, "on_each_pair's_order": {"agree": 53, "disagree": 0, "too_close_to_tell": 2}, "mean_difference": -0.529, "mean_absolute_difference_as_percent_of_the_mean_size": 22.5, "mean_absolute_difference_in_changes_between_members_as_percent_of_their_mean_size": 17.6}, "PBEsol against r²SCAN+rVV10": {"on_each_member's_sign": {"agree": 7, "disagree": 0}, "on_each_pair's_order": {"agree": 20, "disagree": 0, "too_close_to_tell": 1}, "mean_difference": -0.00429, "mean_absolute_difference_as_percent_of_the_mean_size": 1.7, "mean_absolute_difference_in_changes_between_members_as_percent_of_their_mean_size": 5.9}}}]}